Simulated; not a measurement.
{"title": "Ordered monolayers of R–COOH (R = biphenyl-4-yl) on bare Ir(111)", "method": "Plane-wave PAW DFT in VASP 6.6.1, at 0 K with no vibrations. rev-vdW-DF2 relaxed the structures, and r²SCAN+rVV10, optB88-vdW and BEEF-vdW are single points on those. The three vdW-DFs use VASP's recommended PAW datasets at 500 eV, and r²SCAN+rVV10 harder ones at 600 eV. The single points have real-space projectors, a dipole correction and on a metal a finer mesh of k-points than the relaxations. Smearing is Gaussian, of 0.15 eV on a metal and otherwise 0.03, and energies are extrapolated to none. At each density, rigid molecules with extended chains were packed from random starts, the learned potential PET-MAD-S with D3 relaxed and varied the best of those, and DFT relaxed the lowest few. The free molecule is the lowest of up to four conformers, with its chain extended.", "known_errors": "This kind of calculation missed our marks against measured monolayers, each of which was compared at its measured density, or else at the one with the lowest energy per molecule. For 33 layers the change of work function was off by 0.5 to 0.6 eV (69 to 87%, by the functional), mostly too negative, which is about as poor as guessing one value. Only 8 of those were measured from a clean face, and there rev-vdW-DF2 was off by 0.4 eV (56%). The tilts of 22 were off by 23° (109%), mostly too large. The thicknesses of 13 were off by 18%, and the densities of 18 by 19%, both mostly too small. The energies are unchecked. A second, harder search of 55 random layers found a packing over 0.1 eV lower for 3 of them, by up to 0.3 eV (16%). It moved their changes of work function, which depend strongly on the packing, by about 0.14 eV (12%) on average, and by up to 1.6 eV. Finer k-points moved 16 layers' energies by at most 0.02 eV (0.3% on average). The layer is a perfect crystal with at most three molecules in its cell, on a flat face. So small a cell can space the heads unevenly, which overstates a layer's crowding. A real layer has disordered chains, domains and pinholes, and may rebuild the face, as thiolates do on Cu, Ag and Au by binding adatoms. The search started from the stated form of the head, with acidic protons free to move, so another form may be lower. No barrier to forming the layer, or to its falling apart, was calculated. The energies leave out the entropy that a gas loses on binding, and any solvent, so they don't by themselves say which density forms. ", "face": {"name": "bare Ir(111)", "made": "The slab was cut from the bulk crystal, with 4 atomic layers. The lowest 2 are held at the bulk's places. It keeps the lattice constants of r²SCAN+rVV10, and was relaxed again in each layer's own cell."}, "molecule": {"formula": "C₁₃H₁₀O₂", "smiles": "OC(=O)c1ccc(cc1)c1ccccc1", "R": "biphenyl-4-yl"}, "equation": "R–COOH → RCOO* + ½ H₂", "notation": "* marks what is on the face, and a negative energy is downhill from the clean face and the gas. A tilt is from the face's normal, and the thickness runs from the clean face's highest atom to each molecule's highest, both other than H, and is averaged over the cell's molecules. The change of work function is that of the vacuum level over the face, against that under the slab.", "layers": [{"molecules_per_nm²": 5.24, "area_per_molecule_Å²": 19.1, "molecules_in_the_cell": 2, "k_points": "6×8", "energy_of_the_equation_per_molecule_eV": {"rev-vdW-DF2": -1.33, "r²SCAN+rVV10": -1.6, "optB88-vdW": -1.67}, "energy_per_area_in_rev-vdW-DF2_eV_per_nm²": -7.0, "change_of_work_function_eV": {"rev-vdW-DF2": -2.51, "r²SCAN+rVV10": -2.52, "optB88-vdW": -2.46, "BEEF-vdW": -2.36}, "work_function_of_the_clean_slab_eV": {"rev-vdW-DF2": 5.79, "r²SCAN+rVV10": 5.65, "optB88-vdW": 5.77, "BEEF-vdW": 5.72}, "tilt_of_each_tail_degrees": [5, 7], "thickness_Å": 11.2, "each_molecule's_bonds_to_the_face_Å": ["O–Ir 2.08, O–Ir 2.13", "O–Ir 2.09, O–Ir 2.13"], "packings_relaxed_with_the_potential": 80, "DFT's_other_packings_above_it_eV_per_molecule": [0.06, 0.07]}, {"molecules_per_nm²": 4.49, "area_per_molecule_Å²": 22.3, "molecules_in_the_cell": 2, "k_points": "7×7", "energy_of_the_equation_per_molecule_eV": {"rev-vdW-DF2": -1.41, "r²SCAN+rVV10": -1.63, "optB88-vdW": -1.73}, "energy_per_area_in_rev-vdW-DF2_eV_per_nm²": -6.3, "change_of_work_function_eV": {"rev-vdW-DF2": -2.47, "r²SCAN+rVV10": -2.48, "optB88-vdW": -2.42, "BEEF-vdW": -2.31}, "work_function_of_the_clean_slab_eV": {"rev-vdW-DF2": 5.79, "r²SCAN+rVV10": 5.64, "optB88-vdW": 5.78, "BEEF-vdW": 5.72}, "tilt_of_each_tail_degrees": [5, 3], "thickness_Å": 11.3, "each_molecule's_bonds_to_the_face_Å": ["O–Ir 2.09, O–Ir 2.13", "O–Ir 2.09, O–Ir 2.13"], "packings_relaxed_with_the_potential": 80, "DFT's_other_packings_above_it_eV_per_molecule": [0.06, 0.14]}, {"molecules_per_nm²": 3.93, "area_per_molecule_Å²": 25.5, "molecules_in_the_cell": 2, "k_points": "6×6", "energy_of_the_equation_per_molecule_eV": {"rev-vdW-DF2": -1.4, "r²SCAN+rVV10": -1.59, "optB88-vdW": -1.69}, "energy_per_area_in_rev-vdW-DF2_eV_per_nm²": -5.5, "change_of_work_function_eV": {"rev-vdW-DF2": -2.23, "r²SCAN+rVV10": -2.24, "optB88-vdW": -2.18, "BEEF-vdW": -2.07}, "work_function_of_the_clean_slab_eV": {"rev-vdW-DF2": 5.8, "r²SCAN+rVV10": 5.65, "optB88-vdW": 5.78, "BEEF-vdW": 5.73}, "tilt_of_each_tail_degrees": [10, 11], "thickness_Å": 11.2, "each_molecule's_bonds_to_the_face_Å": ["O–Ir 2.10, O–Ir 2.11", "O–Ir 2.11, O–Ir 2.11"], "packings_relaxed_with_the_potential": 80, "DFT's_other_packings_above_it_eV_per_molecule": [0.07, 0.12]}], "between_the_densities": {"molecules_per_nm²_with_the_lowest_energy_per_molecule": {"rev-vdW-DF2": 4.49, "r²SCAN+rVV10": 4.49, "optB88-vdW": 4.49, "BEEF-vdW": 3.93}, "one_density_is_within_0.05_eV_of_the_lowest_in_every_method": true, "energy_of_each_added_molecule_eV": {"from 3.93 to 4.49 per nm²": {"rev-vdW-DF2": -1.5, "r²SCAN+rVV10": -1.9, "optB88-vdW": -2.0, "BEEF-vdW": 0.3}, "from 4.49 to 5.24 per nm²": {"rev-vdW-DF2": -0.8, "r²SCAN+rVV10": -1.4, "optB88-vdW": -1.3, "BEEF-vdW": 1.5}}, "note": "An added molecule's energy is a small difference between two layers, which magnifies their errors several times."}, "structure_of_one_layer": {"molecules_per_nm²": 4.49, "cell_Å": [[-5.422, -4.695, 0.0], [1.355, -7.043, 0.0], [0.0, 0.0, 36.0]], "atoms_Å": ["Ir 0.00 -3.13 1.00 held", "Ir -4.07 -8.61 3.21 held", "Ir -2.72 -9.39 5.41", "Ir -2.70 -3.14 7.55", "Ir 0.00 -7.83 1.00 held", "Ir 0.00 -1.57 3.21 held", "Ir -4.07 -7.04 5.46", "Ir -2.70 -7.82 7.60", "Ir -4.07 -5.48 1.00 held", "Ir -2.71 -6.26 3.21 held", "Ir -1.34 -7.05 5.43", "Ir -0.03 -7.84 7.66", "Ir -4.07 -10.17 1.00 held", "Ir -4.07 -3.91 3.21 held", "Ir -2.71 -4.71 5.41", "Ir -1.36 -5.48 7.60", "Ir -2.71 -3.13 1.00 held", "Ir -1.36 -3.91 3.21 held", "Ir 0.02 -4.69 5.47", "Ir -4.05 -10.16 7.68", "Ir -2.71 -7.83 1.00 held", "Ir -1.36 -8.61 3.21 held", "Ir -1.35 -2.35 5.41", "Ir -0.01 -3.14 7.68", "Ir -1.36 -5.48 1.00 held", "Ir 0.00 -6.26 3.21 held", "Ir 1.35 -7.05 5.46", "Ir -4.03 -5.47 7.65", "O -3.73 -10.28 9.78", "C -3.08 -11.24 10.33", "O -2.61 -12.27 9.72", "C -2.84 -11.19 11.79", "C -3.19 -10.05 12.53", "C -3.05 -10.05 13.91", "C -2.55 -11.18 14.59", "C -2.16 -12.29 13.83", "C -2.29 -12.30 12.45", "C -2.44 -11.18 16.06", "C -3.43 -10.57 16.86", "C -3.32 -10.57 18.24", "C -2.22 -11.16 18.87", "C -1.23 -11.77 18.09", "C -1.35 -11.79 16.70", "H -3.56 -9.17 12.00", "H -3.30 -9.15 14.48", "H -1.77 -13.18 14.33", "H -2.01 -13.18 11.86", "H -4.31 -10.13 16.38", "H -4.11 -10.10 18.84", "H -2.13 -11.14 19.96", "H -0.36 -12.22 18.57", "H -0.56 -12.25 16.10", "O -0.28 -3.00 9.79", "C -0.91 -2.03 10.34", "O -1.41 -1.02 9.73", "C -1.07 -2.04 11.81", "C -0.65 -3.15 12.57", "C -0.68 -3.09 13.95", "C -1.12 -1.94 14.63", "C -1.59 -0.86 13.86", "C -1.58 -0.91 12.47", "C -1.07 -1.85 16.10", "C 0.01 -2.41 16.81", "C 0.07 -2.33 18.20", "C -0.95 -1.70 18.91", "C -2.03 -1.14 18.22", "C -2.08 -1.21 16.83", "H -0.31 -4.04 12.04", "H -0.35 -3.96 14.53", "H -1.93 0.05 14.36", "H -1.91 -0.05 11.87", "H 0.83 -2.88 16.26", "H 0.93 -2.75 18.73", "H -0.90 -1.63 20.00", "H -2.84 -0.66 18.77", "H -2.95 -0.80 16.30"]}, "run_times": ["rev-vdW-DF2 relaxation of a molecule in VASP, with the learned potential PET-MAD-S choosing the steps, 2 runs (25 atoms): 323 to 347 s each on 32 vCPUs (AMD EPYC).", "single points of a molecule in VASP, in rev-vdW-DF2, optB88-vdW, BEEF-vdW (25 atoms): 504 s on 32 vCPUs (AMD EPYC).", "single points of a molecule in VASP, in r²SCAN+rVV10 (25 atoms): 459 s on 32 vCPUs (AMD EPYC).", "rev-vdW-DF2 relaxation of a molecule in VASP, with the learned potential PET-MAD-S choosing the steps (2 atoms): 160 s on 8 vCPUs (AMD EPYC).", "single points of a molecule in VASP, in rev-vdW-DF2, optB88-vdW, BEEF-vdW (2 atoms): 206 s on 8 vCPUs (AMD EPYC).", "single points of a molecule in VASP, in r²SCAN+rVV10 (2 atoms): 183 s on 8 vCPUs (AMD EPYC).", "search over packings with the learned potential PET-MAD-S and D3, 3 runs (72 to 80 atoms): 240 to 441 s each on 32 vCPUs (AMD EPYC, Intel Xeon).", "rev-vdW-DF2 relaxation in VASP, with the learned potential PET-MAD-S choosing the steps, 9 runs (72 to 80 atoms): 905 to 4,550 s each on 32 vCPUs (AMD EPYC).", "rev-vdW-DF2 relaxation in VASP, with the learned potential PET-MAD-S choosing the steps, 10 runs (24 to 32 atoms): 610 to 1,856 s each on 16 vCPUs (AMD EPYC, Intel Xeon).", "single points in VASP, in rev-vdW-DF2, optB88-vdW, BEEF-vdW, 7 runs (72 to 80 atoms): 2,098 to 3,020 s each on 32 vCPUs (AMD EPYC).", "single points in VASP, in rev-vdW-DF2, optB88-vdW, BEEF-vdW, 7 runs (24 to 32 atoms): 1,682 to 2,884 s each on 16 vCPUs (AMD EPYC).", "single points in VASP, in r²SCAN+rVV10, 6 runs (24 to 80 atoms): 3,599 to 10,034 s each on 32 vCPUs (AMD EPYC, Intel Xeon).", "single points in VASP, in rev-vdW-DF2, with spin, 3 runs (72 to 80 atoms): 790 to 1,561 s each on 32 vCPUs (AMD EPYC)."]}